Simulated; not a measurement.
{"formula": "Sr3Po2Se", "space_group": "P-3m1", "property": "band gap", "method": {"name": "HSE06, without phonons or spin–orbit coupling, but for the values that name the coupling", "program": "dft", "known_error": "We have no test against measurement on compounds of Po or At, and in our tests on 56 of Tl, Pb or Bi, HSE06 without spin–orbit coupling missed the measured gap by 0.5 eV on average, and was usually too wide."}, "notes": ["The change that spin–orbit coupling makes to the gap is from HSE06 made self-consistent with it.", "In our tests on 16 gaps under 4 eV, HSE06 with the coupling was 0.2 eV narrower than measured on average, and it can be 1 eV narrower in an ionic crystal.", "The remaining notes are on the crystal's structure and ground state.", "Nearly all the compounds of Po from which the hull is built are copies of like elements' compounds, so a missing competing phase is likelier than usual."], "structure": {"cell": {"a": 4.672, "c": 11.507}, "sites": [["Sr", "1a", 0, 0, 0], ["Sr", "2d", "1/3", "2/3", 0.3511], ["Po", "2d", "1/3", "2/3", 0.8247], ["Se", "1b", 0, 0, 0.5]], "relaxed_in": "r²SCAN+rVV10", "starting_structure": "a guess, made by putting other elements into another crystal's structure, with its cell estimated from like compounds, by learned potentials and a fit to DFT's volumes"}, "values": {"band_gap_eV": 2.16, "gap_type": "indirect", "valence_top_at": "Γ", "conduction_bottom_at": "M", "least_direct_gap_eV": 2.49, "least_direct_gap_at": "Γ", "band_gap_with_spin_orbit_eV": 1.38, "least_direct_gap_with_spin_orbit_eV": 1.72}, "ground_state": {"method": "r²SCAN+rVV10", "program": "dft", "energy_above_hull_meV_per_atom": 26, "band_gap_eV": 1.83, "band_gap_with_spin_orbit_eV": 1.12, "magnetic_order": "none"}, "run_times": {"this_property": ["HSE06 single point with band energies (6 atoms, 50 k-points, bands at 1 k-point): 21 s on 16 vCPUs (Intel Xeon).", "HSE06 single point (6 atoms, 36 k-points): 12 s on 16 vCPUs (Intel Xeon).", "HSE06+SOC single point (6 atoms, 36 k-points): 87 s on 16 vCPUs (Intel Xeon).", "Together these used 32 vCPU-minutes."]}}